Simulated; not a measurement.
{"material": "C2/m As₂Te₃(100) on Ima2 Ca₂Al₂O₅(110)", "family": "junctions of semiconductors and insulators", "design": {"substrate": "Ca2Al2O5", "film": "As2Te3", "fit": 1}, "method": "One abrupt interface between two stoichiometric slabs in vacuum, at 0 K, with the film strained to the substrate. Indices are on the axes of each space group's standard setting. Each crystal was relaxed beforehand in r²SCAN+rVV10 in VASP. The learned potential PET-MAD ranked its faces and endings, and with D3 chose the arrangement, and but for magnetic metals and some other magnets set the film's thinning and inner displacements and each slab's far face, which DFT holds as they are. r²SCAN+rVV10 in our DFT code (PAW, 480 eV, dipole correction) relaxed up to 6 Å on each side of the interface, and the same atoms of each slab alone, for up to three pairs of endings. The values are those of the pair with the highest work of separation less the cost of its two cuts, which is the potential's less what the bare slabs gain in DFT. Band edges are those of the unstrained bulk crystals in HSE06, plus any spin–orbit shift from r²SCAN in VASP, lined up by the atoms' potentials in each slab's middle, and followed to the interface along any field there.", "check_against_measurements": {"summary": "The valence offsets were compared with published measurements on 103 pairs, whatever face was measured, and the conduction offsets on 40, many of them derived from measured gaps. They were 0.91 and 0.93 eV off (root mean square). Half of the valence offsets were within 0.38 eV, but 19 missed by over 1 eV, and the worst by 3.9 eV. Sorted afterwards, those with a face that is said to be made neutral by a partly filled plane, or with a warning of a field, did no better than predicting no change, and those with a gap of over 6 eV were about 1.2 eV off. The work and the dipole are unchecked. About a fifth of the library was added after this comparison: most of its magnets, ordered alloys and semimetals, every crystal of over 24 atoms, and those with Pr, Nd or a noble gas.", "properties": {"valence offset": {"bar": "missed, with a mean error in a change of 0.92 eV, against a bar of 0.35 and 1.76 for predicting no change", "least_change_taken_as_resolved": "0.95 eV"}, "conduction offset": {"bar": "missed, with a mean error in a change of 0.70 eV, against a bar of 0.35 and 1.42 for predicting no change", "least_change_taken_as_resolved": "0.95 eV"}}}, "known_limit": "Our DFT code often warns that a k-mesh, which is shifted off Γ, lacks the crystal's symmetry. For 107 bulk crystals with that warning, the HSE06 gaps were within 0.1 eV of VASP's. Its effect on the slabs is untested.", "warnings": ["Spin–orbit coupling may close or invert As₂Te₃'s gap, which these edges don't allow for, so they may be out by a few tenths of an eV.", "Nothing tests how far the two crystals would react in time, or whether this interface could be grown. Other faces, endings or oxygen contents can give very different values."], "caution": "Some of these results are doubtful; see the notes after them.", "substrate": {"formula": "Ca2Al2O5", "space_group": "Ima2", "lattice_lengths_A": [14.377, 5.391, 5.214], "face": "(110)", "cells_in_the_ending": 2, "outer_planes_before_relaxing": "Al, Ca₂O₂ at 0.4 Å, O₆ at 1.4 Å, Ca₂Al₂ at 1.7 Å", "on_the_relaxed_bare_face": "each element's outermost atom lies at a depth of 0.0 Å for O, 0.2 Å for Ca and 0.5 Å for Al", "hse06_gap_eV": 5.29, "r2scan_rvv10_gap_without_spin_orbit_coupling_eV": 4.25, "spin_orbit_coupling_included": false, "bare_ionisation_energy_eV": 4.97, "bare_electron_affinity_eV": -0.32}, "film": {"formula": "As2Te3", "space_group": "C2/m", "lattice_lengths_A": [14.653, 4.022, 10.022], "face": "(100)", "cells_in_the_ending": 1, "outer_planes_before_relaxing": "Te, AsTe at 1.3 Å, AsTe at 2.6 Å", "on_the_relaxed_bare_face": "each element's outermost atom lies at a depth of 0.0 Å for Te and 1.2 Å for As", "note": "The lattice lengths are the unstrained crystal's, and the bare levels the strained film's.", "hse06_gap_eV": 0.67, "r2scan_rvv10_gap_without_spin_orbit_coupling_eV": 0.57, "spin_orbit_coupling_included": true, "bare_ionisation_energy_eV": 4.89, "bare_electron_affinity_eV": 4.22}, "fit": "2 cells of As₂Te₃(100) on 2 of Ca₂Al₂O₅(110), with [010] along [1-1-1], in 80.1 Å² and 224 atoms; the film is strained by +3.4% and −4.0% in the plane and +1.1% along its normal", "values": {"valence_offset_eV": 0.18, "conduction_offset_eV": -4.44, "work_of_separation_J_per_m2": 0.31, "shortest_distance_across_A": 2.71, "interface_dipole_eV": 0.1, "alignment": "straddling (type I), with the lower conduction edge in As₂Te₃ and the higher valence edge in As₂Te₃"}, "standard_errors": {}, "definitions": {"valence_offset_eV": "The film's valence edge less the substrate's.", "conduction_offset_eV": "The film's conduction edge less the substrate's.", "work_of_separation_J_per_m2": "The energy to part the interface into two relaxed slabs, with the film still strained.", "shortest_distance_across_A": "The shortest distance between an atom of the substrate and one of the film.", "interface_dipole_eV": "How far joining raises the film's levels against the substrate's, from where a common vacuum level puts them."}, "search": ["the learned potential PET-MAD, with D3's dispersion, relaxed 32 placings, and has a work of separation of 0.49 J/m² for this one", "Ca₂Al₂O₅(110) is made neutral by a partly filled outer plane, and ends, before relaxing and in 2 cells of its face, in Al, Ca₂O₂ at 0.4 Å, O₆ at 1.4 Å, Ca₂Al₂ at 1.7 Å", "As₂Te₃ ends, before relaxing and in one cell of its face, in Te, AsTe at 1.3 Å, AsTe at 2.6 Å"], "other_endings": [], "bonding": "shortest distance across 2.71 Å (Te–Al, the film's atom first); contacts within 1.17 times their covalent radii and 0.7 Å of both atoms' shortest: Te–Al 1.2 per nm² at 2.71 Å, Te–Ca 1.2 per nm² at 3.59 Å", "structure": {"cell_A": [[-2.607, 7.677, 0.0], [-10.428, 0.0, 0.0], [0.0, 0.0, 64.0]], "symbols": "Al Ca Ca O O O O O O O O Al Al Ca Ca O O Al Al O O Ca Ca Al Al O O O O O O O O Ca Ca Al Al Ca Ca O O O O O O O O Al Al Ca Ca O O Al Al O O Ca Ca Al Al O O O O O O O O Ca Ca Al Al Ca Ca O O O O O O O O Al Al Ca Ca O O Al Al O O Ca Ca Al Al O O O O O O O O Ca Ca Al Al Ca Ca O O O O O O O O Al Al Ca Ca O O Al Al O O Ca Ca Al Al O O O O O O O O Ca Ca Al Te As Te As Te Te As Te As Te Te As Te As Te Te As Te As Te Te As Te As Te Te As Te As Te Te As Te As Te Te As Te As Te Te As Te As Te Te As Te As Te Te As Te As Te Te As Te As Te Te As Te As Te Te As Te As Te Te As Te As Te Te As Te As Te", "substrate_atoms": 144, "positions_from_the_learned_potential_A": [[-10.34, 0.57, 7.4], [-7.09, 1.22, 7.15], [-3.1, 1.31, 7.27], [-10.39, 2.18, 6.89], [-5.08, 2.27, 6.99], [-3.83, 7.47, 8.1], [-9.04, 7.23, 8.21], [-11.59, 7.49, 8.0], [-6.42, 7.33, 8.33], [-10.54, 4.96, 8.31], [-4.97, 4.98, 8.39], [-10.73, 3.26, 8.28], [-5.37, 3.31, 8.34], [-7.73, 5.46, 8.52], [-2.57, 5.31, 8.67], [-7.15, 3.1, 8.61], [-2.06, 3.0, 8.59], [-5.14, 6.6, 9.3], [-10.36, 6.59, 9.22], [-9.81, 2.61, 9.67], [-4.55, 2.6, 9.79], [-10.42, 0.45, 10.23], [-5.24, 0.39, 10.0], [-8.03, 2.54, 10.06], [-2.8, 2.52, 10.16], [-7.71, 0.86, 10.34], [-2.33, 0.9, 10.49], [-6.45, 6.0, 10.54], [-11.7, 6.12, 10.46], [-9.09, 5.99, 10.52], [-3.83, 6.1, 10.53], [-7.75, 3.7, 11.35], [-2.48, 3.79, 11.31], [-10.39, 4.21, 11.36], [-5.19, 4.2, 11.38], [-2.55, 5.69, 11.83], [-7.77, 5.64, 11.8], [-10.37, 7.19, 12.21], [-5.24, 7.18, 12.26], [-12.86, 7.64, 12.34], [-7.7, 7.68, 12.26], [-3.87, 5.35, 13.12], [-9.08, 5.35, 13.12], [-11.69, 5.34, 13.14], [-6.47, 5.34, 13.14], [-10.3, 2.94, 13.35], [-5.09, 2.94, 13.35], [-10.63, 1.23, 13.45], [-5.42, 1.23, 13.45], [-7.81, 3.33, 13.68], [-2.59, 3.33, 13.68], [-7.18, 1.11, 13.76], [-1.96, 1.11, 13.76], [-5.16, 4.73, 14.34], [-10.38, 4.73, 14.34], [-9.78, 0.68, 14.92], [-4.57, 0.68, 14.92], [-2.59, 6.13, 15.0], [-7.81, 6.13, 15.0], [-8.03, 0.56, 15.23], [-2.81, 0.56, 15.23], [-10.3, 6.53, 15.33], [-5.09, 6.53, 15.33], [-6.47, 4.13, 15.54], [-11.69, 4.13, 15.54], [-9.08, 4.12, 15.56], [-3.87, 4.12, 15.56], [-7.69, 1.78, 16.43], [-2.48, 1.78, 16.43], [-10.41, 2.3, 16.44], [-5.2, 2.3, 16.44], [-2.56, 3.79, 16.86], [-7.77, 3.79, 16.86], [-10.41, 5.28, 17.29], [-5.2, 5.28, 17.29], [-2.48, 5.79, 17.3], [-7.69, 5.79, 17.3], [-3.87, 3.45, 18.16], [-9.08, 3.45, 18.16], [-1.26, 3.44, 18.19], [-6.47, 3.44, 18.19], [-10.3, 1.04, 18.4], [-5.09, 1.04, 18.4], [-2.81, 7.01, 18.5], [-8.03, 7.01, 18.5], [-7.81, 1.44, 18.73], [-2.59, 1.44, 18.73], [-9.78, 6.89, 18.81], [-4.57, 6.89, 18.81], [-5.16, 2.84, 19.39], [-10.38, 2.84, 19.39], [-12.39, 6.46, 19.96], [-7.18, 6.46, 19.96], [-2.59, 4.24, 20.05], [-7.81, 4.24, 20.05], [-10.63, 6.35, 20.27], [-5.42, 6.35, 20.27], [-10.3, 4.63, 20.38], [-5.09, 4.63, 20.38], [-6.47, 2.23, 20.59], [-1.26, 2.23, 20.59], [-9.08, 2.22, 20.61], [-3.87, 2.22, 20.61], [-10.3, 7.61, 21.39], [-5.06, 7.57, 21.45], [-10.44, 0.38, 21.54], [-5.17, 0.41, 21.49], [-2.55, 1.92, 21.94], [-7.77, 1.89, 21.91], [-10.4, 3.36, 22.37], [-5.19, 3.36, 22.38], [-2.48, 3.83, 22.33], [-7.74, 3.83, 22.41], [-3.87, 1.57, 23.18], [-9.06, 1.5, 23.24], [-1.22, 1.57, 23.22], [-6.49, 1.48, 23.2], [-2.36, 6.64, 23.3], [-7.68, 6.73, 23.26], [-2.78, 4.99, 23.6], [-8.05, 5.09, 23.62], [-10.45, 7.15, 23.55], [-5.17, 7.17, 23.74], [-9.82, 4.98, 23.96], [-4.54, 4.93, 23.98], [-5.16, 0.91, 24.43], [-10.35, 1.04, 24.54], [-2.02, 4.44, 25.12], [-7.17, 4.6, 25.1], [-2.59, 2.09, 25.25], [-7.74, 2.3, 25.08], [-10.68, 4.33, 25.4], [-5.41, 4.27, 25.4], [-10.19, 2.67, 25.41], [-5.3, 2.56, 25.34], [-6.43, 0.02, 25.47], [-1.21, 0.27, 25.47], [-9.04, 0.2, 25.68], [-3.84, 0.28, 25.46], [-10.46, 5.44, 26.74], [-5.05, 5.28, 26.77], [-3.04, 6.26, 26.49], [-7.07, 6.37, 26.64], [-10.31, 7.13, 26.43], [-6.18, 4.15, 57.11], [-6.83, 1.8, 55.93], [-3.76, 7.25, 55.68], [-4.69, 4.83, 54.57], [-9.5, 2.75, 54.21], [-7.06, 6.03, 53.57], [-1.41, 3.99, 53.2], [-3.63, 5.37, 52.09], [-8.36, 3.26, 51.89], [-9.0, 0.86, 50.7], [-6.39, 6.34, 49.68], [-7.02, 3.94, 48.47], [-2.65, 5.64, 48.27], [-4.84, 7.0, 47.18], [-9.61, 4.97, 46.86], [-5.89, 4.41, 46.13], [-11.96, 6.2, 45.82], [-3.73, 7.56, 44.72], [-8.47, 5.4, 44.52], [-9.12, 3.01, 43.32], [-5.2, 4.65, 42.3], [-5.83, 2.25, 41.09], [-0.15, 0.1, 40.89], [-3.65, 5.31, 39.8], [-8.42, 3.27, 39.48], [-6.0, 6.55, 38.75], [-9.46, 0.67, 38.44], [-2.54, 5.87, 37.34], [-7.28, 3.71, 37.14], [-7.93, 1.32, 35.94], [-5.31, 6.8, 34.92], [-5.97, 4.43, 33.77], [-12.06, 6.13, 33.59], [-3.82, 7.53, 32.38], [-8.61, 5.49, 32.24], [-4.85, 4.89, 31.36], [-9.6, 2.9, 31.01], [-10.53, 0.47, 29.91], [-7.14, 5.86, 30.11], [-8.05, 3.65, 28.65], [-4.87, 0.32, 57.11], [-8.14, 5.64, 55.93], [-2.46, 3.41, 55.68], [-3.38, 1.0, 54.57], [-10.8, 6.59, 54.21], [-5.75, 2.19, 53.57], [-0.11, 0.15, 53.2], [-2.32, 1.53, 52.09], [-9.66, 7.1, 51.89], [-10.31, 4.7, 50.7], [-5.08, 2.51, 49.68], [-5.72, 0.1, 48.47], [-1.34, 1.8, 48.27], [-3.54, 3.16, 47.18], [-8.3, 1.13, 46.86], [-4.59, 0.57, 46.13], [-10.65, 2.36, 45.82], [-2.42, 3.72, 44.72], [-7.17, 1.56, 44.52], [-10.42, 6.85, 43.32], [-3.89, 0.81, 42.3], [-7.14, 6.09, 41.09], [-1.45, 3.94, 40.89], [-2.35, 1.47, 39.8], [-9.72, 7.11, 39.48], [-4.7, 2.71, 38.75], [-10.77, 4.51, 38.44], [-1.23, 2.03, 37.34], [-8.59, 7.55, 37.14], [-9.23, 5.15, 35.94], [-4.01, 2.96, 34.92], [-4.68, 0.6, 33.75], [-10.75, 2.3, 33.5], [-2.39, 3.71, 32.42], [-7.24, 1.76, 32.14], [-3.55, 1.03, 31.39], [-10.91, 6.76, 31.12], [-11.82, 4.35, 29.93], [-6.06, 2.31, 29.81], [-9.32, 7.59, 28.85]], "relaxed_positions_A": [[-10.34, 0.57, 7.4], [-7.09, 1.22, 7.15], [-3.1, 1.31, 7.27], [-10.39, 2.18, 6.89], [-5.08, 2.27, 6.99], [-3.83, 7.47, 8.1], [-9.04, 7.23, 8.21], [-11.59, 7.49, 8.0], [-6.42, 7.33, 8.33], [-10.54, 4.96, 8.31], [-4.97, 4.98, 8.39], [-10.73, 3.26, 8.28], [-5.37, 3.31, 8.34], [-7.73, 5.46, 8.52], [-2.57, 5.31, 8.67], [-7.15, 3.1, 8.61], [-2.06, 3.0, 8.59], [-5.14, 6.6, 9.3], [-10.36, 6.59, 9.22], [-9.81, 2.61, 9.67], [-4.55, 2.6, 9.79], [-10.42, 0.45, 10.23], [-5.24, 0.39, 10.0], [-8.03, 2.54, 10.06], [-2.8, 2.52, 10.16], [-7.71, 0.86, 10.34], [-2.33, 0.9, 10.49], [-6.45, 6.0, 10.54], [-11.7, 6.12, 10.46], [-9.09, 5.99, 10.52], [-3.83, 6.1, 10.53], [-7.75, 3.7, 11.35], [-2.48, 3.79, 11.31], [-10.39, 4.21, 11.36], [-5.19, 4.2, 11.38], [-2.55, 5.69, 11.83], [-7.77, 5.64, 11.8], [-10.37, 7.19, 12.21], [-5.24, 7.18, 12.26], [-12.86, 7.64, 12.34], [-7.7, 7.68, 12.26], [-3.87, 5.35, 13.12], [-9.08, 5.35, 13.12], [-11.69, 5.34, 13.14], [-6.47, 5.34, 13.14], [-10.3, 2.94, 13.35], [-5.09, 2.94, 13.35], [-10.63, 1.23, 13.45], [-5.42, 1.23, 13.45], [-7.81, 3.33, 13.68], [-2.59, 3.33, 13.68], [-7.18, 1.11, 13.76], [-1.96, 1.11, 13.76], [-5.16, 4.73, 14.34], [-10.38, 4.73, 14.34], [-9.78, 0.68, 14.92], [-4.57, 0.68, 14.92], [-2.59, 6.13, 15.0], [-7.81, 6.13, 15.0], [-8.03, 0.56, 15.23], [-2.81, 0.56, 15.23], [-10.3, 6.53, 15.33], [-5.09, 6.53, 15.33], [-6.47, 4.13, 15.54], [-11.69, 4.13, 15.54], [-9.08, 4.12, 15.56], [-3.87, 4.12, 15.56], [-7.69, 1.78, 16.43], [-2.48, 1.78, 16.43], [-10.41, 2.3, 16.44], [-5.2, 2.3, 16.44], [-2.56, 3.79, 16.86], [-7.77, 3.79, 16.86], [-10.41, 5.28, 17.29], [-5.2, 5.28, 17.29], [-2.48, 5.79, 17.3], [-7.69, 5.79, 17.3], [-3.87, 3.45, 18.16], [-9.08, 3.45, 18.16], [-1.26, 3.44, 18.19], [-6.47, 3.44, 18.19], [-10.3, 1.04, 18.4], [-5.09, 1.04, 18.4], [-2.81, 7.01, 18.5], [-8.03, 7.01, 18.5], [-7.81, 1.44, 18.73], [-2.59, 1.44, 18.73], [-9.78, 6.89, 18.81], [-4.57, 6.89, 18.81], [-5.16, 2.84, 19.39], [-10.38, 2.84, 19.39], [-12.39, 6.46, 19.96], [-7.18, 6.46, 19.96], [-2.59, 4.24, 20.05], [-7.81, 4.24, 20.05], [-10.63, 6.35, 20.27], [-5.42, 6.35, 20.27], [-10.3, 4.63, 20.38], [-5.09, 4.63, 20.38], [-6.47, 2.23, 20.59], [-1.26, 2.23, 20.59], [-9.08, 2.22, 20.61], [-3.87, 2.22, 20.61], [-10.3, 7.61, 21.4], [-5.06, 7.56, 21.47], [-10.44, 0.37, 21.52], [-5.17, 0.41, 21.47], [-2.55, 1.92, 21.93], [-7.77, 1.89, 21.9], [-10.39, 3.37, 22.34], [-5.19, 3.38, 22.36], [-2.48, 3.84, 22.35], [-7.74, 3.83, 22.43], [-3.87, 1.57, 23.18], [-9.06, 1.49, 23.25], [-1.22, 1.58, 23.23], [-6.49, 1.48, 23.21], [-2.38, 6.66, 23.35], [-7.69, 6.75, 23.29], [-2.77, 4.99, 23.62], [-8.05, 5.09, 23.63], [-10.46, 7.14, 23.53], [-5.17, 7.17, 23.73], [-9.82, 4.98, 23.97], [-4.51, 4.93, 24.05], [-5.16, 0.9, 24.42], [-10.36, 1.05, 24.53], [-1.98, 4.44, 25.15], [-7.18, 4.58, 25.11], [-2.62, 2.1, 25.22], [-7.73, 2.28, 25.04], [-10.64, 4.3, 25.41], [-5.43, 4.26, 25.44], [-10.13, 2.65, 25.45], [-5.3, 2.55, 25.37], [-6.43, 0.03, 25.51], [-1.24, 0.32, 25.49], [-9.08, 0.12, 25.71], [-3.84, 0.28, 25.46], [-10.32, 5.39, 26.78], [-5.1, 5.27, 26.82], [-3.1, 6.26, 26.4], [-7.12, 6.37, 26.58], [-10.32, 7.06, 26.39], [-6.18, 4.23, 57.16], [-6.83, 1.88, 55.97], [-3.76, 7.33, 55.73], [-4.69, 4.91, 54.62], [-9.5, 2.83, 54.26], [-7.06, 6.11, 53.61], [-1.42, 4.07, 53.24], [-3.63, 5.44, 52.14], [-8.36, 3.34, 51.94], [-9.01, 0.94, 50.74], [-6.39, 6.42, 49.72], [-7.03, 4.02, 48.51], [-2.65, 5.71, 48.32], [-4.85, 7.08, 47.22], [-9.61, 5.04, 46.91], [-5.89, 4.49, 46.18], [-11.96, 6.28, 45.86], [-3.73, 7.64, 44.76], [-8.48, 5.48, 44.56], [-9.12, 3.09, 43.36], [-5.2, 4.73, 42.34], [-5.84, 2.33, 41.13], [-0.15, 0.18, 40.94], [-3.66, 5.39, 39.84], [-8.42, 3.35, 39.53], [-6.01, 6.63, 38.8], [-9.47, 0.75, 38.48], [-2.54, 5.95, 37.38], [-7.29, 3.79, 37.18], [-7.93, 1.39, 35.98], [-5.31, 6.88, 34.96], [-5.97, 4.52, 33.78], [-12.05, 6.16, 33.66], [-3.82, 7.58, 32.44], [-8.61, 5.5, 32.24], [-4.86, 4.93, 31.39], [-9.59, 2.91, 31.03], [-10.53, 0.49, 29.97], [-7.21, 5.84, 30.05], [-8.1, 3.62, 28.67], [-4.88, 0.39, 57.16], [-8.14, 5.72, 55.97], [-2.46, 3.49, 55.73], [-3.38, 1.07, 54.62], [-10.8, 6.67, 54.26], [-5.76, 2.27, 53.61], [-0.11, 0.23, 53.24], [-2.32, 1.6, 52.14], [-9.67, 7.17, 51.94], [-10.31, 4.78, 50.74], [-5.09, 2.58, 49.72], [-5.72, 0.18, 48.51], [-1.34, 1.87, 48.32], [-3.54, 3.24, 47.22], [-8.3, 1.2, 46.91], [-4.59, 0.65, 46.18], [-10.66, 2.44, 45.86], [-2.43, 3.8, 44.76], [-7.17, 1.64, 44.56], [-10.42, 6.92, 43.36], [-3.9, 0.89, 42.34], [-7.14, 6.17, 41.13], [-1.46, 4.02, 40.94], [-2.35, 1.55, 39.84], [-9.72, 7.19, 39.53], [-4.7, 2.79, 38.8], [-10.77, 4.58, 38.48], [-1.24, 2.11, 37.38], [-8.59, 7.63, 37.18], [-9.23, 5.23, 35.98], [-4.01, 3.04, 34.96], [-4.69, 0.69, 33.76], [-10.73, 2.32, 33.55], [-2.39, 3.74, 32.49], [-7.27, 1.75, 32.19], [-3.53, 1.11, 31.44], [-10.9, 6.76, 31.17], [-11.8, 4.37, 30.0], [-6.11, 2.23, 29.84], [-9.39, 7.53, 28.89]], "largest_force_eV_per_A": 0.036}, "notes_on_the_results": {"warnings": ["Ca₂Al₂O₅'s bare levels, and so the dipole, are those of its partly filled plane, and may be far from a real surface's. So may the line-up, where the crystals hardly bond."]}, "run_times": ["structure search with the learned potential PET-MAD and D3 (224 atoms): 645 s on 16 vCPUs (Intel Xeon).", "r²SCAN+rVV10 potentials and edges of a bulk crystal in our DFT code, 2 runs (10 to 18 atoms): 6 to 8 s each on 16 vCPUs (AMD EPYC).", "HSE06 band edges of a bulk crystal in our DFT code, 2 runs (10 to 18 atoms): 14 to 19 s each on 16 vCPUs (AMD EPYC).", "r²SCAN+rVV10 relaxation of a slab in our DFT code, 3 runs (80 to 224 atoms): 155 to 2,257 s each on 16 vCPUs (Intel Xeon).", "r²SCAN+rVV10 single point of a slab in our DFT code, 3 runs (80 to 224 atoms): 62 to 666 s each on 16 vCPUs (AMD EPYC, Intel Xeon)."]}